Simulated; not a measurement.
{"material": "amorphous Si₉₁Ti₉ oxynitride with 29% N", "family": "silicate, aluminate and oxynitride glasses", "design": {"Al": 0, "Mg": 0, "Sr": 0, "La": 0, "Y": 0, "Sc": 0, "Ta": 0, "Ti": 9, "nitrogen": 29}, "nominal_atomic_percent": {"Si": 33.13, "Ti": 3.28, "O": 45.15, "N": 18.44}, "method": "One small cell of this glass, which a learned potential quenched from the melt. r²SCAN in the DFT code relaxed the atoms without spin, in a cell whose volume the potential had set, and HSE06 was run on the result. A gap lies between a cell's highest filled and lowest empty levels at Γ, so tail and defect states count. The formation energy is from the elements' crystals and O₂ and N₂ molecules, with no correction. The quench is many orders of magnitude faster than any real melt's, and the glass has no hydrogen or pores, so a deposited film may be denser or lighter. This composition may crystallise, unmix or lose nitrogen when it is really melted.", "check_against_measurements": "None of these values has been checked against measurements.", "atoms_in_the_cell": {"N": 14, "O": 35, "Si": 26, "Ti": 2}, "shows_crystalline_order": false, "formation_energy_ev_per_atom": -2.32, "r2scan_gap_ev": 1.589, "hse06_gap_ev": 2.699, "relaxation": {"converged": true, "steps": 5, "energy_change_ev": -0.118, "largest_force_left_ev_per_angstrom": 0.067}, "structure_from_the_learned_potential": {"cubic_cell_side_angstrom": 10.087, "positions_angstrom": {"N": [[5.829, 0.583, 9.944], [2.283, 4.61, 3.782], [6.504, 8.032, 9.185], [10.04, 8.853, 5.923], [3.19, 1.655, 9.125], [5.174, 4.117, 4.414], [6.441, 2.385, 5.784], [7.484, 9.97, 6.783], [8.367, 9.245, 0.852], [0.605, 0.806, 0.059], [1.963, 9.121, 4.666], [9.727, 8.213, 2.975], [7.843, 7.375, 6.831], [9.186, 1.08, 2.548]], "O": [[7.313, 9.322, 3.555], [7.774, 3.384, 3.459], [7.564, 2.587, 0.849], [0.787, 2.843, 8.278], [5.808, 8.861, 1.651], [3.311, 9.248, 9.942], [6.347, 1.337, 2.697], [0.937, 4.049, 5.918], [0.655, 6.501, 4.721], [9.257, 4.866, 7.504], [5.422, 5.847, 0.289], [8.134, 6.349, 0.615], [4.108, 3.168, 7.059], [4.727, 9.827, 7.735], [2.649, 8.422, 2.26], [3.619, 2.272, 4.566], [4.911, 7.738, 6.105], [2.891, 6.67, 0.387], [2.414, 8.211, 7.159], [4.387, 9.902, 3.553], [0.778, 8.199, 0.401], [3.375, 3.699, 1.945], [9.474, 9.063, 8.434], [6.983, 5.437, 8.373], [9.037, 2.342, 6.395], [7.573, 2.05, 8.39], [3.284, 4.43, 9.285], [2.876, 5.901, 6.024], [5.44, 3.12, 9.387], [1.93, 0.792, 2.547], [0.814, 3.043, 1.765], [7.464, 4.968, 5.637], [0.824, 5.588, 1.705], [4.152, 6.585, 8.202], [1.491, 0.515, 7.373]], "Si": [[3.984, 3.108, 8.691], [1.506, 1.449, 8.733], [6.664, 9.205, 0.289], [8.737, 8.792, 6.968], [2.477, 8.176, 0.695], [6.623, 2.089, 9.689], [9.786, 9.448, 9.942], [1.646, 5.292, 5.169], [5.879, 9.875, 2.932], [7.765, 2.128, 2.405], [2.776, 9.681, 3.297], [6.829, 3.771, 4.75], [3.722, 3.672, 3.593], [3.58, 7.127, 6.799], [6.801, 6.403, 9.671], [4.776, 2.822, 5.63], [3.982, 5.854, 9.614], [0.489, 8.111, 4.477], [0.642, 1.431, 1.74], [7.608, 1.598, 6.812], [1.772, 4.289, 2.188], [1.552, 9.335, 6.355], [7.913, 5.704, 7.042], [8.647, 9.498, 2.598], [10.011, 3.495, 7.05], [4.256, 0.277, 9.184]], "Ti": [[6.112, 8.588, 7.276], [9.681, 6.899, 1.478]]}}, "structure_relaxed_by_dft": {"cubic_cell_side_angstrom": 10.087, "positions_angstrom": {"N": [[5.837, 0.588, 9.949], [2.269, 4.611, 3.802], [6.512, 8.04, 9.185], [10.042, 8.845, 5.925], [3.197, 1.666, 9.104], [5.166, 4.105, 4.42], [6.437, 2.387, 5.784], [7.495, 9.972, 6.764], [8.367, 9.237, 0.869], [0.608, 0.797, 0.063], [1.966, 9.108, 4.664], [9.706, 8.191, 2.99], [7.826, 7.378, 6.834], [9.183, 1.077, 2.565]], "O": [[7.308, 9.317, 3.566], [7.756, 3.386, 3.453], [7.578, 2.579, 0.851], [0.784, 2.84, 8.294], [5.795, 8.85, 1.652], [3.305, 9.256, 9.91], [6.349, 1.316, 2.683], [0.957, 4.057, 5.959], [0.655, 6.497, 4.757], [9.248, 4.867, 7.516], [5.434, 5.848, 0.281], [8.152, 6.365, 0.604], [4.115, 3.178, 7.054], [4.756, 9.819, 7.739], [2.65, 8.413, 2.242], [3.585, 2.297, 4.589], [4.907, 7.762, 6.063], [2.91, 6.674, 0.373], [2.422, 8.218, 7.151], [4.385, 9.91, 3.553], [0.772, 8.175, 0.374], [3.34, 3.663, 1.967], [9.447, 9.062, 8.437], [6.972, 5.448, 8.365], [9.041, 2.346, 6.402], [7.575, 2.036, 8.394], [3.296, 4.451, 9.258], [2.895, 5.904, 6.036], [5.453, 3.129, 9.37], [1.919, 0.77, 2.544], [0.799, 3.04, 1.764], [7.475, 4.956, 5.645], [0.8, 5.585, 1.73], [4.198, 6.623, 8.188], [1.486, 0.515, 7.375]], "Si": [[4.0, 3.119, 8.679], [1.509, 1.448, 8.731], [6.651, 9.196, 0.294], [8.725, 8.783, 6.958], [2.485, 8.181, 0.672], [6.632, 2.087, 9.696], [9.77, 9.448, 9.933], [1.656, 5.295, 5.202], [5.876, 9.859, 2.927], [7.75, 2.13, 2.409], [2.78, 9.658, 3.295], [6.822, 3.781, 4.75], [3.713, 3.683, 3.608], [3.595, 7.148, 6.784], [6.805, 6.419, 9.655], [4.775, 2.825, 5.626], [4.006, 5.87, 9.59], [0.498, 8.097, 4.488], [0.64, 1.424, 1.755], [7.607, 1.601, 6.815], [1.757, 4.278, 2.222], [1.544, 9.334, 6.361], [7.912, 5.706, 7.041], [8.637, 9.494, 2.614], [10.008, 3.502, 7.064], [4.273, 0.284, 9.176]], "Ti": [[6.125, 8.584, 7.232], [9.68, 6.908, 1.468]]}}, "run_times": ["a learned potential's quench at 7 K/ps in LAMMPS, 4 melts to a run, 4 runs (401 atoms): 4,986 to 5,701 s each on 4 vCPUs (AMD EPYC).", "a learned potential's quench of 6 small cells in LAMMPS (77 atoms): 268 s on 4 vCPUs (AMD EPYC).", "r²SCAN relaxation, 6 runs (77 to 82 atoms): 15 to 56 s each on 16 vCPUs (AMD EPYC, Intel Xeon).", "r²SCAN single point, 6 runs (77 to 82 atoms): 5 to 26 s each on 16 vCPUs (AMD EPYC, Intel Xeon).", "HSE06 single point, 6 runs (77 to 82 atoms): 13 to 27 s each on 16 vCPUs (AMD EPYC, Intel Xeon)."]}